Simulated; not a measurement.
{"material": "Pna2₁ LiB₃O₅(100) on R-3c Ba₃W₂O₉(01-12)", "family": "junctions of semiconductors and insulators", "design": {"substrate": "Ba3W2O9", "film": "LiB3O5", "fit": 1}, "method": "One abrupt interface between two stoichiometric slabs in vacuum, at 0 K, with the film strained to the substrate. Indices are on the axes of each space group's standard setting. Each crystal was relaxed beforehand in r²SCAN+rVV10 in VASP. The learned potential PET-MAD ranked its faces and endings, and with D3 chose the arrangement, and but for magnetic metals and some other magnets set the film's thinning and inner displacements and each slab's far face, which DFT holds as they are. r²SCAN+rVV10 in our DFT code (PAW, 480 eV, dipole correction) relaxed up to 6 Å on each side of the interface, and the same atoms of each slab alone, for up to three pairs of endings. The values are those of the pair with the highest work of separation less the cost of its two cuts, which is the potential's less what the bare slabs gain in DFT. Band edges are those of the unstrained bulk crystals in HSE06, plus any spin–orbit shift from r²SCAN in VASP, lined up by the atoms' potentials in each slab's middle, and followed to the interface along any field there.", "check_against_measurements": {"summary": "The valence offsets were compared with published measurements on 103 pairs, whatever face was measured, and the conduction offsets on 40, many of them derived from measured gaps. They were 0.91 and 0.93 eV off (root mean square). Half of the valence offsets were within 0.38 eV, but 19 missed by over 1 eV, and the worst by 3.9 eV. Sorted afterwards, those with a face that is said to be made neutral by a partly filled plane, or with a warning of a field, did no better than predicting no change, and those with a gap of over 6 eV were about 1.2 eV off. The work and the dipole are unchecked. About a fifth of the library was added after this comparison: most of its magnets, ordered alloys and semimetals, every crystal of over 24 atoms, and those with Pr, Nd or a noble gas.", "properties": {"valence offset": {"bar": "missed, with a mean error in a change of 0.92 eV, against a bar of 0.35 and 1.76 for predicting no change", "least_change_taken_as_resolved": "0.95 eV"}, "conduction offset": {"bar": "missed, with a mean error in a change of 0.70 eV, against a bar of 0.35 and 1.42 for predicting no change", "least_change_taken_as_resolved": "0.95 eV"}}}, "warnings": ["Only those faces of Ba₃W₂O₉ that have small cells were tried, so it may have one of lower energy.", "Only those faces of LiB₃O₅ that have small cells were tried, so it may have one of lower energy.", "Nothing tests how far the two crystals would react in time, or whether this interface could be grown. Other faces, endings or oxygen contents can give very different values."], "caution": "Some of these results are doubtful; see the notes after them.", "substrate": {"formula": "Ba3W2O9", "space_group": "R-3c", "lattice_lengths_A": [10.1, 10.1, 13.839], "face": "(01-12)", "cells_in_the_ending": 1, "outer_planes_before_relaxing": "O₂, Ba₂O₂ at 0.9 Å, W₂O₂ at 1.6 Å, O₂ at 1.8 Å (the cut goes through a plane of O₄, and leaves it partly filled, with O₂)", "on_the_relaxed_bare_face": "each element's outermost atom lies at a depth of 0.0 Å for O, 1.0 Å for Ba and 1.3 Å for W", "hse06_gap_eV": 4.92, "r2scan_rvv10_gap_without_spin_orbit_coupling_eV": 3.89, "spin_orbit_coupling_included": true, "bare_ionisation_energy_eV": 7.14, "bare_electron_affinity_eV": 2.21}, "film": {"formula": "LiB3O5", "space_group": "Pna2_1", "lattice_lengths_A": [8.302, 7.328, 5.168], "face": "(100)", "cells_in_the_ending": 1, "outer_planes_before_relaxing": "O, B at 0.4 Å, BO at 0.7 Å, LiO₂ at 1.2 Å (the cut goes through a plane of O₂, and leaves it partly filled, with O)", "on_the_relaxed_bare_face": "each element's outermost atom lies at a depth of 0.0 Å for O, 0.7 Å for B and 1.0 Å for Li", "note": "The lattice lengths are the unstrained crystal's, and the bare levels the strained film's.", "hse06_gap_eV": 8.42, "r2scan_rvv10_gap_without_spin_orbit_coupling_eV": 7.15, "spin_orbit_coupling_included": false, "bare_ionisation_energy_eV": 8.44, "bare_electron_affinity_eV": 0.02}, "fit": "2 cells of LiB₃O₅(100) on 1 of Ba₃W₂O₉(01-12), with [010] along [01-1-1], in 75.1 Å² and 292 atoms; the film is strained by +1.5% and −2.3% in the plane and +1.3% along its normal", "values": {"valence_offset_eV": -0.05, "conduction_offset_eV": 3.44, "work_of_separation_J_per_m2": 0.64, "shortest_distance_across_A": 1.52, "interface_dipole_eV": 1.25, "alignment": "between types I and II, as the two valence edges are nearly level"}, "standard_errors": {}, "definitions": {"valence_offset_eV": "The film's valence edge less the substrate's.", "conduction_offset_eV": "The film's conduction edge less the substrate's.", "work_of_separation_J_per_m2": "The energy to part the interface into two relaxed slabs, with the film still strained.", "shortest_distance_across_A": "The shortest distance between an atom of the substrate and one of the film.", "interface_dipole_eV": "How far joining raises the film's levels against the substrate's, from where a common vacuum level puts them."}, "search": ["the learned potential PET-MAD, with D3's dispersion, relaxed 32 placings of 2 pairs of endings, and has a work of separation of 0.61 J/m² for this one", "Ba₃W₂O₉ ends, before relaxing and in one cell of its face, in O₂, Ba₂O₂ at 0.9 Å, W₂O₂ at 1.6 Å, O₂ at 1.8 Å (the cut goes through a plane of O₄, and leaves it partly filled, with O₂)", "LiB₃O₅ ends, before relaxing and in one cell of its face, in O, B at 0.4 Å, BO at 0.7 Å, LiO₂ at 1.2 Å (the cut goes through a plane of O₂, and leaves it partly filled, with O)"], "other_endings": ["in the same DFT with LiB₃O₅ ending in LiO, B at 1.1 Å, O₂ at 1.6 Å, BO at 2.3 Å (the cut goes through a plane of LiO₂, and leaves it partly filled, with LiO), which ranks 0.07 J/m² behind: valence offset −2.28 eV, conduction offset +1.22 eV, dipole −0.60 eV and work of separation 0.62 J/m², with a bare ionisation energy of 8.81 eV for LiB₃O₅ and Li–O nearest across (its joined cell's furthest atom, of Li, moved 1.43 Å; less sure, for a rearranged joined cell and a rearranged bare slab)"], "bonding": "shortest distance across 1.52 Å (B–O, the film's atom first); contacts within 1.17 times their covalent radii and 0.7 Å of both atoms' shortest: B–O 2.7 per nm² at 1.52–1.53 Å, Li–O 1.3 per nm² at 1.97 Å, O–Ba 6.7 per nm² at 2.73–2.99 Å", "structure": {"cell_A": [[7.435, 0.0, 0.0], [0.0, 10.1, 0.0], [0.0, 0.0, 57.6]], "symbols": "O O Ba Ba O O W W O O O O Ba Ba O O O O O O W W O O Ba Ba O O O O Ba Ba O O W W O O O O Ba Ba O O O O O O W W O O Ba Ba O O O O Ba Ba O O W W O O O O Ba Ba O O O O O O W W O O Ba Ba O O O O Ba Ba O O W W O O O O Ba Ba O O O O O O W W O O Ba Ba O O O B B O O O Li O B B O Li O O O B B O O B B O O O Li O B B O Li O O O B B O O B B O O O Li O B B O Li O O O B B O O B B O O O Li O B B O Li O O O B B O O B B O O O Li O B B O Li O O O B B O O B B O O O Li O B B O Li O O O B B O O B B O O O Li O B B O Li O O O B B O O B B O O O Li O B B O Li O O O B B O O B B O O O Li O B B O Li O O O B B O O B B O O O Li O B B O Li O O O B B O", "substrate_atoms": 112, "positions_from_the_learned_potential_A": [[0.38, 1.06, 7.22], [4.1, 3.99, 7.22], [1.54, 3.4, 8.22], [5.26, 1.65, 8.22], [1.57, 8.51, 8.03], [5.29, 6.64, 8.03], [1.0, 0.01, 8.55], [4.71, 5.04, 8.55], [2.64, 0.84, 8.81], [6.36, 4.21, 8.81], [6.58, 9.45, 9.01], [2.86, 5.7, 9.01], [0.08, 6.86, 9.78], [3.8, 8.3, 9.78], [0.16, 1.53, 9.88], [3.87, 3.52, 9.87], [4.88, 5.76, 10.55], [1.16, 9.39, 10.55], [1.38, 4.23, 10.72], [5.1, 0.82, 10.73], [3.0, 5.03, 10.98], [6.72, 0.03, 10.98], [2.52, 6.69, 11.54], [6.23, 8.46, 11.53], [2.44, 1.63, 11.58], [6.16, 3.42, 11.59], [3.62, 4.26, 12.5], [7.34, 0.79, 12.5], [7.29, 5.86, 12.64], [3.57, 9.29, 12.64], [1.03, 8.43, 13.48], [4.75, 6.72, 13.48], [0.97, 3.41, 13.52], [4.69, 1.64, 13.52], [0.49, 5.05, 14.13], [4.21, 0.0, 14.13], [2.08, 5.88, 14.4], [5.8, 9.27, 14.4], [6.01, 4.31, 14.48], [2.3, 0.74, 14.48], [7.01, 1.72, 15.27], [3.3, 3.33, 15.27], [7.01, 6.52, 15.27], [3.3, 8.63, 15.27], [4.3, 0.74, 16.07], [0.58, 4.31, 16.07], [0.8, 9.27, 16.15], [4.51, 5.88, 16.15], [2.39, 0.0, 16.42], [6.11, 5.05, 16.42], [1.9, 1.64, 17.03], [5.62, 3.41, 17.03], [1.84, 6.72, 17.07], [5.56, 8.43, 17.07], [3.02, 9.29, 17.91], [6.74, 5.86, 17.91], [6.71, 0.81, 18.06], [2.99, 4.24, 18.06], [0.46, 3.38, 18.91], [4.18, 1.67, 18.91], [0.4, 8.46, 18.95], [4.12, 6.69, 18.95], [7.35, 0.0, 19.55], [3.63, 5.05, 19.55], [1.5, 0.83, 19.82], [5.22, 4.22, 19.82], [5.44, 9.36, 19.91], [1.72, 5.79, 19.91], [6.44, 6.77, 20.7], [2.72, 8.38, 20.7], [6.44, 1.47, 20.7], [2.72, 3.58, 20.7], [3.72, 5.79, 21.49], [0.0, 9.36, 21.49], [0.22, 4.22, 21.58], [3.94, 0.83, 21.58], [1.81, 5.05, 21.85], [5.53, 0.0, 21.85], [1.33, 6.69, 22.45], [5.04, 8.46, 22.45], [1.27, 1.67, 22.49], [4.99, 3.38, 22.49], [2.45, 4.23, 23.34], [6.17, 0.81, 23.35], [6.14, 5.94, 23.55], [2.35, 9.21, 23.6], [7.31, 8.43, 24.39], [3.61, 6.68, 24.39], [7.24, 3.45, 24.3], [3.46, 1.55, 24.39], [6.81, 5.08, 24.99], [3.03, 10.02, 25.07], [0.96, 5.87, 25.28], [4.64, 9.23, 25.32], [4.84, 4.32, 25.28], [1.04, 0.7, 25.44], [5.88, 1.72, 26.03], [2.14, 3.27, 26.04], [5.9, 6.46, 26.24], [2.1, 8.63, 26.26], [3.1, 0.75, 26.9], [6.86, 4.19, 26.81], [7.1, 9.29, 27.34], [3.43, 5.78, 27.13], [1.23, 0.16, 27.37], [4.96, 4.82, 27.24], [0.64, 1.75, 27.86], [4.32, 3.22, 27.61], [0.5, 6.79, 28.13], [4.42, 8.48, 28.11], [2.02, 9.58, 28.96], [5.77, 5.26, 28.86], [2.18, 8.67, 50.38], [3.19, 7.93, 49.84], [0.88, 8.41, 49.92], [7.35, 9.24, 49.71], [4.43, 8.52, 49.59], [2.99, 6.66, 49.35], [6.24, 7.75, 49.21], [0.65, 7.06, 49.47], [1.71, 6.45, 48.86], [4.25, 9.34, 48.49], [5.2, 5.23, 48.17], [7.19, 10.03, 48.02], [3.15, 9.18, 47.73], [1.51, 5.81, 47.68], [5.76, 7.25, 47.26], [4.83, 6.25, 47.29], [2.61, 5.21, 46.92], [3.66, 6.22, 46.59], [7.39, 8.76, 46.39], [6.28, 7.84, 46.03], [1.11, 8.73, 45.7], [2.07, 9.71, 45.69], [5.18, 8.59, 45.39], [6.71, 6.79, 45.12], [3.45, 7.61, 45.11], [1.45, 7.67, 44.87], [0.44, 6.81, 44.45], [5.46, 9.36, 44.3], [4.46, 5.19, 43.91], [2.44, 0.0, 43.64], [6.61, 9.28, 43.61], [0.71, 6.03, 43.36], [3.84, 7.22, 43.06], [4.79, 6.23, 43.06], [7.05, 5.29, 42.71], [5.95, 6.24, 42.35], [2.23, 8.76, 42.19], [3.33, 7.82, 41.83], [1.07, 8.76, 41.48], [0.12, 9.75, 41.48], [4.43, 8.56, 41.17], [2.89, 6.76, 40.93], [6.16, 7.58, 40.89], [0.74, 7.72, 40.63], [1.74, 6.83, 40.23], [4.16, 9.34, 40.09], [5.17, 5.14, 39.66], [7.17, 0.03, 39.42], [2.99, 9.31, 39.42], [1.46, 6.07, 39.14], [5.75, 7.19, 38.84], [4.81, 6.2, 38.83], [2.55, 5.3, 38.5], [3.65, 6.24, 38.14], [7.37, 8.76, 37.98], [6.26, 7.83, 37.63], [1.09, 8.72, 37.29], [2.04, 9.72, 37.29], [5.18, 8.59, 36.98], [6.71, 6.79, 36.71], [3.45, 7.61, 36.7], [1.45, 7.67, 36.46], [0.44, 6.81, 36.04], [5.46, 9.36, 35.89], [4.46, 5.19, 35.5], [2.44, 0.0, 35.23], [6.61, 9.28, 35.19], [0.72, 6.03, 34.97], [3.82, 7.19, 34.64], [4.82, 6.24, 34.66], [7.06, 5.3, 34.3], [5.97, 6.24, 33.95], [2.27, 8.79, 33.7], [3.32, 7.77, 33.4], [1.08, 8.79, 33.02], [0.17, 9.81, 33.08], [4.47, 8.38, 32.71], [2.76, 6.7, 32.56], [6.12, 7.19, 32.09], [0.71, 7.77, 32.13], [1.68, 6.88, 31.79], [4.24, 9.15, 31.62], [5.42, 5.17, 31.21], [7.11, 0.44, 31.31], [3.05, 9.16, 30.97], [1.59, 6.16, 30.6], [6.01, 7.27, 30.06], [5.29, 6.09, 30.02], [2.9, 5.62, 30.47], [3.81, 6.36, 29.8], [2.18, 3.62, 50.38], [3.19, 2.88, 49.84], [0.88, 3.36, 49.92], [7.35, 4.19, 49.71], [4.43, 3.47, 49.59], [2.99, 1.61, 49.35], [6.24, 2.69, 49.21], [0.65, 2.01, 49.47], [1.71, 1.4, 48.86], [4.25, 4.29, 48.49], [5.2, 0.18, 48.17], [7.19, 4.98, 48.02], [3.15, 4.13, 47.73], [1.51, 0.76, 47.68], [5.76, 2.2, 47.26], [4.83, 1.2, 47.29], [2.61, 0.16, 46.92], [3.66, 1.17, 46.59], [7.39, 3.71, 46.39], [6.28, 2.79, 46.03], [1.11, 3.68, 45.7], [2.07, 4.66, 45.69], [5.18, 3.54, 45.39], [6.71, 1.74, 45.12], [3.45, 2.56, 45.11], [1.45, 2.62, 44.87], [0.44, 1.76, 44.45], [5.46, 4.31, 44.3], [4.46, 0.14, 43.91], [2.44, 5.06, 43.64], [6.61, 4.23, 43.61], [0.71, 0.98, 43.36], [3.84, 2.17, 43.06], [4.79, 1.18, 43.06], [7.05, 0.24, 42.71], [5.95, 1.19, 42.35], [2.23, 3.71, 42.19], [3.33, 2.77, 41.83], [1.07, 3.71, 41.48], [0.12, 4.7, 41.48], [4.43, 3.51, 41.17], [2.89, 1.71, 40.93], [6.16, 2.53, 40.89], [0.74, 2.67, 40.63], [1.74, 1.78, 40.23], [4.16, 4.29, 40.09], [5.17, 0.09, 39.66], [7.17, 5.08, 39.42], [2.99, 4.26, 39.42], [1.46, 1.02, 39.14], [5.75, 2.14, 38.84], [4.81, 1.15, 38.83], [2.55, 0.25, 38.5], [3.65, 1.19, 38.14], [7.37, 3.71, 37.98], [6.26, 2.78, 37.63], [1.09, 3.67, 37.29], [2.04, 4.67, 37.29], [5.18, 3.54, 36.98], [6.71, 1.74, 36.71], [3.45, 2.56, 36.7], [1.45, 2.62, 36.46], [0.44, 1.76, 36.04], [5.46, 4.31, 35.89], [4.46, 0.14, 35.5], [2.44, 5.06, 35.23], [6.61, 4.23, 35.19], [0.72, 0.97, 34.97], [3.88, 2.18, 34.6], [4.81, 1.18, 34.65], [7.07, 0.23, 34.31], [5.98, 1.18, 33.95], [2.26, 3.74, 33.73], [3.39, 2.87, 33.37], [1.14, 3.8, 32.95], [0.12, 4.67, 33.09], [4.51, 3.69, 32.84], [3.01, 1.85, 32.42], [5.99, 2.56, 32.63], [0.87, 2.82, 31.98], [1.87, 1.88, 31.71], [4.38, 4.42, 31.7], [5.26, 9.97, 31.19], [6.76, 3.59, 30.56], [3.17, 4.41, 31.05], [1.56, 0.95, 30.78], [5.78, 2.06, 30.73], [4.9, 1.07, 30.52], [2.64, 0.17, 30.13], [3.78, 0.99, 29.73]], "relaxed_positions_A": [[0.38, 1.06, 7.22], [4.1, 3.99, 7.22], [1.54, 3.4, 8.22], [5.26, 1.65, 8.22], [1.57, 8.51, 8.03], [5.29, 6.64, 8.03], [1.0, 0.01, 8.55], [4.71, 5.04, 8.55], [2.64, 0.84, 8.81], [6.36, 4.21, 8.81], [6.58, 9.45, 9.01], [2.86, 5.7, 9.01], [0.08, 6.86, 9.78], [3.8, 8.3, 9.78], [0.16, 1.53, 9.88], [3.87, 3.52, 9.87], [4.88, 5.76, 10.55], [1.16, 9.39, 10.55], [1.38, 4.23, 10.72], [5.1, 0.82, 10.73], [3.0, 5.03, 10.98], [6.72, 0.03, 10.98], [2.52, 6.69, 11.54], [6.23, 8.46, 11.53], [2.44, 1.63, 11.58], [6.16, 3.42, 11.59], [3.62, 4.26, 12.5], [7.34, 0.79, 12.5], [7.29, 5.86, 12.64], [3.57, 9.29, 12.64], [1.03, 8.43, 13.48], [4.75, 6.72, 13.48], [0.97, 3.41, 13.52], [4.69, 1.64, 13.52], [0.49, 5.05, 14.13], [4.21, 0.0, 14.13], [2.08, 5.88, 14.4], [5.8, 9.27, 14.4], [6.01, 4.31, 14.48], [2.3, 0.74, 14.48], [7.01, 1.72, 15.27], [3.3, 3.33, 15.27], [7.01, 6.52, 15.27], [3.3, 8.63, 15.27], [4.3, 0.74, 16.07], [0.58, 4.31, 16.07], [0.8, 9.27, 16.15], [4.51, 5.88, 16.15], [2.39, 0.0, 16.42], [6.11, 5.05, 16.42], [1.9, 1.64, 17.03], [5.62, 3.41, 17.03], [1.84, 6.72, 17.07], [5.56, 8.43, 17.07], [3.02, 9.29, 17.91], [6.74, 5.86, 17.91], [6.71, 0.81, 18.06], [2.99, 4.24, 18.06], [0.46, 3.38, 18.91], [4.18, 1.67, 18.91], [0.4, 8.46, 18.95], [4.12, 6.69, 18.95], [7.35, 0.0, 19.55], [3.63, 5.05, 19.55], [1.5, 0.83, 19.82], [5.22, 4.22, 19.82], [5.44, 9.36, 19.91], [1.72, 5.79, 19.91], [6.44, 6.77, 20.7], [2.72, 8.38, 20.7], [6.44, 1.47, 20.7], [2.72, 3.58, 20.7], [3.72, 5.79, 21.49], [0.0, 9.36, 21.49], [0.22, 4.22, 21.58], [3.94, 0.83, 21.58], [1.81, 5.05, 21.85], [5.53, 0.0, 21.85], [1.33, 6.69, 22.45], [5.04, 8.46, 22.45], [1.27, 1.67, 22.49], [4.99, 3.38, 22.49], [2.45, 4.23, 23.33], [6.15, 0.82, 23.34], [6.12, 5.92, 23.54], [2.33, 9.22, 23.58], [7.29, 8.43, 24.41], [3.59, 6.69, 24.39], [7.24, 3.46, 24.29], [3.43, 1.55, 24.41], [6.83, 5.09, 24.98], [3.01, 10.0, 25.07], [0.98, 5.89, 25.24], [4.62, 9.24, 25.31], [4.82, 4.3, 25.27], [1.0, 0.7, 25.42], [5.86, 1.72, 25.98], [2.1, 3.25, 26.07], [5.88, 6.46, 26.21], [2.08, 8.63, 26.25], [3.03, 0.75, 26.9], [6.86, 4.2, 26.78], [7.07, 9.27, 27.3], [3.39, 5.79, 27.14], [1.18, 0.16, 27.37], [4.92, 4.84, 27.18], [0.56, 1.73, 27.86], [4.32, 3.23, 27.61], [0.52, 6.8, 28.15], [4.44, 8.58, 28.2], [1.92, 9.57, 28.95], [5.76, 5.26, 28.81], [2.24, 8.7, 50.37], [3.24, 7.96, 49.84], [0.94, 8.44, 49.91], [7.41, 9.28, 49.7], [4.48, 8.55, 49.58], [3.04, 6.7, 49.34], [6.29, 7.78, 49.2], [0.71, 7.1, 49.46], [1.76, 6.49, 48.85], [4.3, 9.37, 48.48], [5.25, 5.27, 48.16], [7.24, 10.07, 48.01], [3.21, 9.21, 47.72], [1.56, 5.85, 47.68], [5.81, 7.28, 47.25], [4.88, 6.28, 47.28], [2.67, 5.25, 46.91], [3.72, 6.25, 46.59], [7.44, 8.8, 46.39], [6.33, 7.87, 46.02], [1.16, 8.77, 45.69], [2.13, 9.74, 45.68], [5.23, 8.63, 45.39], [6.76, 6.82, 45.11], [3.51, 7.64, 45.11], [1.51, 7.7, 44.87], [0.5, 6.84, 44.44], [5.51, 9.39, 44.3], [4.51, 5.23, 43.9], [2.5, 0.04, 43.64], [6.66, 9.32, 43.6], [0.77, 6.06, 43.36], [3.89, 7.26, 43.05], [4.84, 6.27, 43.05], [7.1, 5.33, 42.7], [6.0, 6.27, 42.34], [2.28, 8.79, 42.18], [3.38, 7.85, 41.83], [1.12, 8.79, 41.48], [0.17, 9.78, 41.47], [4.49, 8.59, 41.17], [2.94, 6.8, 40.92], [6.22, 7.61, 40.89], [0.79, 7.75, 40.62], [1.8, 6.87, 40.23], [4.21, 9.37, 40.08], [5.23, 5.18, 39.66], [7.23, 0.06, 39.42], [3.05, 9.35, 39.41], [1.51, 6.1, 39.14], [5.8, 7.23, 38.83], [4.86, 6.23, 38.83], [2.6, 5.34, 38.49], [3.7, 6.27, 38.14], [7.42, 8.8, 37.98], [6.32, 7.86, 37.62], [1.15, 8.76, 37.29], [2.09, 9.75, 37.28], [5.23, 8.63, 36.98], [6.76, 6.82, 36.7], [3.51, 7.64, 36.7], [1.51, 7.7, 36.46], [0.5, 6.84, 36.03], [5.51, 9.39, 35.89], [4.51, 5.23, 35.49], [2.5, 0.04, 35.23], [6.66, 9.32, 35.19], [0.77, 6.07, 34.95], [3.87, 7.22, 34.62], [4.85, 6.26, 34.63], [7.12, 5.32, 34.29], [6.01, 6.26, 33.93], [2.29, 8.79, 33.69], [3.36, 7.79, 33.38], [1.1, 8.8, 33.01], [0.2, 9.82, 33.07], [4.5, 8.4, 32.68], [2.82, 6.72, 32.53], [6.18, 7.24, 32.1], [0.72, 7.78, 32.14], [1.7, 6.88, 31.8], [4.26, 9.17, 31.6], [5.45, 5.19, 31.16], [7.09, 0.56, 31.34], [3.06, 9.13, 30.95], [1.61, 6.15, 30.61], [6.01, 7.29, 30.01], [5.28, 6.12, 29.99], [2.91, 5.64, 30.45], [3.81, 6.38, 29.79], [2.24, 3.65, 50.37], [3.24, 2.91, 49.84], [0.94, 3.39, 49.91], [7.41, 4.23, 49.7], [4.48, 3.5, 49.58], [3.04, 1.65, 49.34], [6.29, 2.73, 49.2], [0.71, 2.05, 49.46], [1.76, 1.44, 48.85], [4.3, 4.32, 48.48], [5.25, 0.22, 48.16], [7.24, 5.02, 48.01], [3.21, 4.16, 47.72], [1.56, 0.8, 47.68], [5.81, 2.23, 47.25], [4.88, 1.23, 47.28], [2.67, 0.2, 46.91], [3.72, 1.2, 46.59], [7.44, 3.75, 46.39], [6.33, 2.82, 46.02], [1.16, 3.72, 45.69], [2.13, 4.69, 45.68], [5.23, 3.58, 45.39], [6.76, 1.77, 45.11], [3.51, 2.59, 45.11], [1.51, 2.65, 44.87], [0.5, 1.79, 44.44], [5.51, 4.34, 44.3], [4.51, 0.18, 43.9], [2.5, 5.09, 43.64], [6.66, 4.27, 43.6], [0.77, 1.01, 43.36], [3.89, 2.21, 43.05], [4.84, 1.22, 43.05], [7.1, 0.28, 42.7], [6.0, 1.22, 42.34], [2.28, 3.74, 42.18], [3.38, 2.8, 41.83], [1.12, 3.74, 41.48], [0.17, 4.73, 41.47], [4.49, 3.54, 41.17], [2.94, 1.75, 40.92], [6.22, 2.56, 40.89], [0.79, 2.7, 40.62], [1.8, 1.82, 40.23], [4.21, 4.32, 40.08], [5.23, 0.13, 39.66], [7.23, 5.11, 39.42], [3.05, 4.3, 39.41], [1.51, 1.05, 39.14], [5.8, 2.18, 38.83], [4.86, 1.18, 38.83], [2.6, 0.29, 38.49], [3.7, 1.22, 38.14], [7.42, 3.75, 37.98], [6.32, 2.81, 37.62], [1.15, 3.71, 37.29], [2.09, 4.7, 37.28], [5.23, 3.58, 36.98], [6.76, 1.77, 36.7], [3.51, 2.59, 36.7], [1.51, 2.65, 36.46], [0.5, 1.79, 36.03], [5.51, 4.34, 35.89], [4.51, 0.18, 35.49], [2.5, 5.09, 35.23], [6.66, 4.27, 35.19], [0.78, 1.02, 34.96], [3.93, 2.22, 34.59], [4.86, 1.22, 34.63], [7.11, 0.28, 34.3], [6.03, 1.24, 33.94], [2.36, 3.78, 33.71], [3.47, 2.88, 33.36], [1.19, 3.76, 33.01], [0.19, 4.67, 33.1], [4.59, 3.68, 32.79], [3.09, 1.85, 32.4], [6.3, 2.81, 32.65], [0.89, 2.71, 32.14], [1.9, 1.82, 31.78], [4.43, 4.42, 31.67], [5.26, 10.01, 31.14], [6.25, 3.67, 29.86], [3.2, 4.43, 31.02], [1.57, 0.93, 30.8], [5.75, 2.09, 30.54], [4.87, 1.1, 30.45], [2.6, 0.14, 30.13], [3.72, 0.97, 29.69]], "largest_force_eV_per_A": 0.076}, "notes_on_the_results": {"warnings": ["Ba₃W₂O₉'s bare levels, and so the dipole, are those of its partly filled plane, and may be far from a real surface's. So may the line-up, where the crystals hardly bond.", "LiB₃O₅'s bare levels, and so the dipole, are those of its partly filled plane, and may be far from a real surface's. So may the line-up, where the crystals hardly bond.", "The joined cell has rearranged, moving an atom of Li in LiB₃O₅ by 2.1 Å, and another search could end elsewhere.", "Alone, the slab of LiB₃O₅ has rearranged, moving an atom of Li by 1.4 Å. Its bare levels are that slab's, and the work is measured against it."]}, "run_times": ["structure search with the learned potential PET-MAD and D3 (292 atoms): 949 s on 16 vCPUs (Intel Xeon).", "r²SCAN+rVV10 potentials and edges of a bulk crystal in our DFT code, 2 runs (28 to 36 atoms): 8 to 11 s each on 16 vCPUs (AMD EPYC, Intel Xeon).", "HSE06 band edges of a bulk crystal in our DFT code, 2 runs (28 to 36 atoms): 9 to 11 s each on 60 vCPUs (AMD EPYC).", "r²SCAN+rVV10 relaxation of a slab in our DFT code, 5 runs (112 to 292 atoms): 82 to 2,209 s each on 16 vCPUs (AMD EPYC, Intel Xeon).", "r²SCAN+rVV10 single point of a slab in our DFT code, 5 runs (112 to 292 atoms): 69 to 461 s each on 16 vCPUs (Intel Xeon)."]}